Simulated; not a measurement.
{"formula": "Fr5TlF6", "space_group": "C2/m", "property": "effective masses", "method": {"name": "r²SCAN without spin–orbit coupling or phonons, as the bare bands' conductivity masses, averaged over each edge's carriers at 300 K", "program": "The DFT code and BoltzTraP2 26.3.1"}, "notes": ["A carrier's mass is the harmonic mean over directions.", "The distance to the next band is the least at one k-point, among the states within 0.1 eV of the edge.", "Spin–orbit coupling on its heavy atoms can change the masses markedly.", "Coordinates of k are in the reciprocal axes of the conventional cell.", "The remaining notes are on the crystal's structure and ground state.", "Nearly all the compounds of Fr from which the hull is built are copies of like elements' compounds, so a missing competing phase is likelier than usual.", "Without spin–orbit coupling, the gap in r²SCAN of a halide of Tl or Pb is typically about 10% too narrow.", "With spin–orbit coupling a gap in r²SCAN is usually too narrow, so it needn't be nearer the real one than the gap without."], "caution": "Some of these results are doubtful; see the notes after them.", "structure": {"cell": {"a": 7.439, "b": 12.873, "c": 7.421, "beta": 109.53}, "sites": [["Fr", "2a", 0, 0, 0], ["Fr", "4g", 0, 0.3337, 0], ["Fr", "4h", 0, 0.1667, 0.5], ["Tl", "2d", 0, 0.5, 0.5], ["F", "4i", 0.2677, 0, 0.742], ["F", "8j", 0.2361, 0.3436, 0.7394]], "relaxed_in": "r²SCAN", "starting_structure": "a guess, made by putting other elements into another crystal's structure, with its cell estimated from like compounds, by learned potentials and a fit to DFT's volumes"}, "values": {"electron_mass_mₑ": 2.0, "electron_masses_by_direction_mₑ": {"at 7° from c": 1.7, "along b": 2.0, "at 7° from the normal to the bc plane": 2.6}, "electron_density_of_states_mass_mₑ": 3.2, "effective_density_of_conduction_states_at_300_K_per_cm3": 1.4e+20, "conduction_bottom_at": "near k = (0, 0.55, 0)", "distance_to_the_next_conduction_band_eV": 0.29, "hole_mass_mₑ": 7.9, "hole_masses_by_direction_mₑ": {"at 5° from [10−1]": 3.4, "at 5° from [101]": 22, "along b": 23}, "hole_density_of_states_mass_mₑ": 12, "effective_density_of_valence_states_at_300_K_per_cm3": 1.1e+21, "valence_top_at": "near k = (0.36, 1, −0.15)", "distance_to_the_next_valence_band_eV": 0.58}, "ground_state": {"method": "r²SCAN", "program": "dft", "energy_above_hull_meV_per_atom": 22, "magnetic_order": "none"}, "notes_on_the_results": {"on_the_method": {"known_error": "We have no test on bands as narrow as its holes', whose masses depend strongly on the functional, and whose real carriers often hop as small polarons."}}, "run_times": {"this_property": ["r²SCAN single point with band energies, 5 runs (12 atoms, 3×3×3 k-mesh): from 18 s (bands at 55 k-points) to 60 s (bands at 320 k-points) on 16 vCPUs (Intel Xeon), summing to 3.3 min.", "r²SCAN single point with band energies (12 atoms, 3×3×3 k-mesh, bands at 2 k-points): 24 s on 4 vCPUs (Intel Xeon).", "BoltzTraP2, band interpolation and Boltzmann transport (12 atoms, 3 bands, 568 irreducible k-points): 5 s on 4 vCPUs (AMD EPYC).", "Together these used 54 vCPU-minutes."]}}